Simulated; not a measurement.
{"material": "Cmc2₁ Ag₂GeS₃(100) on F-43m ScAuSn(110)", "family": "junctions of semiconductors and insulators", "design": {"substrate": "ScAuSn", "film": "Ag2GeS3", "fit": 1}, "method": "One abrupt interface between two stoichiometric slabs in vacuum, at 0 K, with the film strained to the substrate. Indices are on the axes of each space group's standard setting. Each crystal was relaxed beforehand in r²SCAN+rVV10 in VASP. The learned potential PET-MAD ranked its faces and endings, and with D3 chose the arrangement, and but for magnetic metals and some other magnets set the film's thinning and inner displacements and each slab's far face, which DFT holds as they are. r²SCAN+rVV10 in our DFT code (PAW, 480 eV, dipole correction) relaxed up to 6 Å on each side of the interface, and the same atoms of each slab alone, for up to three pairs of endings. The values are those of the pair with the highest work of separation less the cost of its two cuts, which is the potential's less what the bare slabs gain in DFT. Band edges are those of the unstrained bulk crystals in HSE06, plus any spin–orbit shift from r²SCAN in VASP, lined up by the atoms' potentials in each slab's middle, and followed to the interface along any field there.", "check_against_measurements": {"summary": "The valence offsets were compared with published measurements on 103 pairs, whatever face was measured, and the conduction offsets on 40, many of them derived from measured gaps. They were 0.91 and 0.93 eV off (root mean square). Half of the valence offsets were within 0.38 eV, but 19 missed by over 1 eV, and the worst by 3.9 eV. Sorted afterwards, those with a face that is said to be made neutral by a partly filled plane, or with a warning of a field, did no better than predicting no change, and those with a gap of over 6 eV were about 1.2 eV off. The work and the dipole are unchecked. About a fifth of the library was added after this comparison: most of its magnets, ordered alloys and semimetals, every crystal of over 24 atoms, and those with Pr, Nd or a noble gas.", "properties": {"valence offset": {"bar": "missed, with a mean error in a change of 0.92 eV, against a bar of 0.35 and 1.76 for predicting no change", "least_change_taken_as_resolved": "0.95 eV"}, "conduction offset": {"bar": "missed, with a mean error in a change of 0.70 eV, against a bar of 0.35 and 1.42 for predicting no change", "least_change_taken_as_resolved": "0.95 eV"}}}, "known_limit": "Our DFT code often warns that a k-mesh, which is shifted off Γ, lacks the crystal's symmetry. For 107 bulk crystals with that warning, the HSE06 gaps were within 0.1 eV of VASP's. Its effect on the slabs is untested.", "warnings": ["Nothing tests how far the two crystals would react in time, or whether this interface could be grown. Other faces, endings or oxygen contents can give very different values."], "caution": "Some of these results are doubtful; see the notes after them.", "substrate": {"formula": "ScAuSn", "space_group": "F-43m", "lattice_lengths_A": [6.45, 6.45, 6.45], "face": "(110)", "cells_in_the_ending": 1, "outer_planes_before_relaxing": "ScAuSn, ScAuSn at 2.3 Å", "on_the_relaxed_bare_face": "each element's outermost atom lies at a depth of 0.0 Å for Sn, 0.3 Å for Sc and 0.3 Å for Au", "hse06_gap_eV": 0.16, "r2scan_rvv10_gap_without_spin_orbit_coupling_eV": 0.22, "spin_orbit_coupling_included": true, "bare_ionisation_energy_eV": 4.17, "bare_electron_affinity_eV": 4.01}, "film": {"formula": "Ag2GeS3", "space_group": "Cmc2_1", "lattice_lengths_A": [11.71, 6.995, 6.43], "face": "(100)", "cells_in_the_ending": 1, "outer_planes_before_relaxing": "Ag₂S₂, Ge₂S₂ at 1.8 Å", "on_the_relaxed_bare_face": "each element's outermost atom lies at a depth of 0.0 Å for S, 0.6 Å for Ag and 1.9 Å for Ge", "note": "The lattice lengths are the unstrained crystal's, and the bare levels the strained film's.", "hse06_gap_eV": 1.62, "r2scan_rvv10_gap_without_spin_orbit_coupling_eV": 0.92, "spin_orbit_coupling_included": true, "bare_ionisation_energy_eV": 6.13, "bare_electron_affinity_eV": 4.51}, "fit": "2 cells of Ag₂GeS₃(100) on 3 of ScAuSn(110), with [001] along [001], in 88.2 Å² and 186 atoms; the film is strained by +0.3% and −2.2% in the plane and +1.4% along its normal", "values": {"valence_offset_eV": -0.92, "conduction_offset_eV": 0.54, "work_of_separation_J_per_m2": 1.52, "shortest_distance_across_A": 2.43, "interface_dipole_eV": 1.04, "alignment": "straddling (type I), with the lower conduction edge in ScAuSn and the higher valence edge in ScAuSn"}, "standard_errors": {}, "definitions": {"valence_offset_eV": "The film's valence edge less the substrate's.", "conduction_offset_eV": "The film's conduction edge less the substrate's.", "work_of_separation_J_per_m2": "The energy to part the interface into two relaxed slabs, with the film still strained.", "shortest_distance_across_A": "The shortest distance between an atom of the substrate and one of the film.", "interface_dipole_eV": "How far joining raises the film's levels against the substrate's, from where a common vacuum level puts them."}, "search": ["the learned potential PET-MAD, with D3's dispersion, relaxed 32 placings, and has a work of separation of 1.48 J/m² for this one", "ScAuSn ends, before relaxing and in one cell of its face, in ScAuSn, ScAuSn at 2.3 Å", "Ag₂GeS₃ ends, before relaxing and in one cell of its face, in Ag₂S₂, Ge₂S₂ at 1.8 Å"], "other_endings": [], "bonding": "shortest distance across 2.43 Å (S–Sc, the film's atom first); contacts within 1.17 times their covalent radii and 0.7 Å of both atoms' shortest: S–Sc 6.8 per nm² at 2.43–2.88 Å, S–Au 2.3 per nm² at 2.56–2.59 Å, S–Sn 1.1 per nm² at 2.63 Å, Ag–Sn 5.7 per nm² at 2.73–3.02 Å, Ag–Au 3.4 per nm² at 2.79–2.87 Å, Ag–Sc 1.1 per nm² at 3.08 Å", "structure": {"cell_A": [[0.0, 6.45, 0.0], [-13.682, 0.0, 0.0], [0.0, 0.0, 57.6]], "symbols": "Sc Au Sn Sc Au Sn Sc Au Sn Sc Au Sn Sc Au Sn Sc Au Sn Sc Au Sn Sc Au Sn Sc Au Sn Sc Au Sn Sc Au Sn Sc Au Sn Sc Au Sn Sc Au Sn Sc Au Sn Sc Au Sn Sc Au Sn Sc Au Sn Sc Au Sn Sc Au Sn Sc Au Sn Sc Au Sn Sc Au Sn Sc Au Sn Sc Au Sn Sc Au Sn Sc Au Sn Sc Au Sn Sc Au Sn Sc Au Sn S S Ag Ag Ge Ge S S Ag Ag S S S S Ag Ag Ge Ge S S Ag Ag S S S S Ag Ag Ge Ge S S Ag Ag S S S S Ag Ag Ge Ge S S Ag Ag S S S S Ag Ag Ge Ge S S Ag Ag S S S S Ag Ag Ge Ge S S Ag Ag S S S S Ag Ag Ge Ge S S Ag Ag S S S S Ag Ag Ge Ge S S Ag Ag S S", "substrate_atoms": 90, "positions_from_the_learned_potential_A": [[-6.84, 3.28, 6.85], [-9.12, 4.96, 6.8], [-6.85, 0.13, 6.52], [-9.12, 0.0, 9.01], [-6.84, 1.58, 9.04], [-9.12, 3.2, 9.02], [-6.84, 3.22, 11.31], [-9.12, 4.84, 11.31], [-6.84, 0.0, 11.31], [-4.56, 0.0, 13.59], [-6.84, 1.61, 13.59], [-9.12, 3.22, 13.59], [-6.84, 3.22, 15.87], [-4.56, 4.84, 15.87], [-6.84, 0.0, 15.87], [-9.12, 0.0, 18.15], [-6.84, 1.61, 18.15], [-4.56, 3.22, 18.15], [-6.84, 3.22, 20.43], [-9.12, 4.84, 20.43], [-6.84, 0.0, 20.43], [-9.12, 0.0, 22.71], [-6.84, 1.61, 22.71], [-9.12, 3.22, 22.71], [-6.8, 3.21, 24.97], [-9.12, 4.81, 25.05], [-6.84, 6.36, 24.99], [-9.27, 6.27, 27.53], [-6.78, 1.52, 27.13], [-9.06, 3.02, 27.24], [-2.28, 3.28, 6.85], [-4.56, 4.96, 6.8], [-2.29, 0.13, 6.52], [-4.56, 0.0, 9.01], [-2.28, 1.58, 9.04], [-4.56, 3.2, 9.02], [-2.28, 3.22, 11.31], [-4.56, 4.84, 11.31], [-2.28, 0.0, 11.31], [-0.0, 0.0, 13.59], [-2.28, 1.61, 13.59], [-4.56, 3.22, 13.59], [-2.28, 3.22, 15.87], [-0.0, 4.84, 15.87], [-2.28, 0.0, 15.87], [-4.56, 0.0, 18.15], [-2.28, 1.61, 18.15], [-0.0, 3.22, 18.15], [-2.28, 3.22, 20.43], [-4.56, 4.84, 20.43], [-2.28, 0.0, 20.43], [-4.56, 0.0, 22.71], [-2.28, 1.61, 22.71], [-4.56, 3.22, 22.71], [-2.29, 3.26, 24.96], [-4.54, 4.84, 25.0], [-2.29, 0.02, 24.93], [-4.44, 6.3, 27.46], [-2.31, 1.67, 27.15], [-4.57, 3.18, 27.26], [-11.4, 3.28, 6.85], [-0.0, 4.96, 6.8], [-11.41, 0.13, 6.52], [-13.68, 0.0, 9.01], [-11.4, 1.58, 9.04], [-0.0, 3.2, 9.02], [-11.4, 3.22, 11.31], [0.0, 4.84, 11.31], [-11.4, 0.0, 11.31], [-9.12, 0.0, 13.59], [-11.4, 1.61, 13.59], [0.0, 3.22, 13.59], [-11.4, 3.22, 15.87], [-9.12, 4.84, 15.87], [-11.4, 0.0, 15.87], [0.0, 0.0, 18.15], [-11.4, 1.61, 18.15], [-9.12, 3.22, 18.15], [-11.4, 3.22, 20.43], [0.0, 4.84, 20.43], [-11.4, 0.0, 20.43], [0.0, 0.0, 22.71], [-11.4, 1.61, 22.71], [0.0, 3.22, 22.71], [-11.44, 3.26, 24.96], [-0.03, 4.87, 24.97], [-11.39, 6.42, 24.99], [-0.04, 6.31, 27.4], [-11.45, 1.69, 27.11], [-0.09, 3.21, 27.26], [-11.89, 3.9, 51.08], [-8.99, 0.68, 51.08], [-11.19, 1.62, 50.47], [-9.71, 4.85, 50.46], [-8.11, 1.19, 49.18], [-12.78, 4.41, 49.18], [-8.03, 3.51, 49.1], [-12.86, 0.29, 49.1], [-9.45, 4.64, 47.3], [-11.44, 1.41, 47.29], [-9.07, 0.66, 47.29], [-11.81, 3.88, 47.3], [-8.38, 3.9, 45.08], [-12.51, 0.65, 45.09], [-8.04, 1.42, 45.06], [-12.84, 4.61, 45.06], [-11.54, 1.2, 43.22], [-9.36, 4.44, 43.22], [-11.46, 3.54, 43.22], [-9.44, 0.32, 43.22], [-12.85, 4.61, 41.37], [-8.04, 1.41, 41.37], [-12.5, 0.66, 41.35], [-8.38, 3.89, 41.35], [-11.8, 3.9, 39.14], [-9.09, 0.65, 39.15], [-11.46, 1.42, 39.12], [-9.42, 4.61, 39.12], [-8.12, 1.2, 37.28], [-12.78, 4.44, 37.28], [-8.04, 3.54, 37.28], [-12.86, 0.32, 37.28], [-9.43, 4.61, 35.44], [-11.46, 1.41, 35.43], [-9.08, 0.66, 35.41], [-11.81, 3.89, 35.42], [-8.33, 4.32, 33.13], [-12.36, 0.22, 33.03], [-7.93, 1.89, 33.48], [-12.85, 4.16, 33.05], [-11.57, 1.09, 31.18], [-9.82, 4.87, 31.62], [-12.59, 2.97, 30.79], [-9.35, 0.92, 31.47], [-11.48, 3.96, 28.74], [-7.9, 1.65, 29.65], [-11.7, 6.44, 29.06], [-8.5, 4.57, 29.21], [-5.05, 3.9, 51.08], [-2.15, 0.68, 51.08], [-4.35, 1.62, 50.47], [-2.86, 4.85, 50.46], [-1.26, 1.19, 49.18], [-5.94, 4.41, 49.18], [-1.19, 3.51, 49.1], [-6.02, 0.29, 49.1], [-2.61, 4.64, 47.3], [-4.6, 1.41, 47.29], [-2.23, 0.66, 47.29], [-4.97, 3.88, 47.3], [-1.54, 3.9, 45.08], [-5.67, 0.65, 45.09], [-1.2, 1.42, 45.06], [-6.0, 4.61, 45.06], [-4.7, 1.2, 43.22], [-2.52, 4.44, 43.22], [-4.61, 3.54, 43.22], [-2.6, 0.32, 43.22], [-6.01, 4.61, 41.37], [-1.2, 1.41, 41.37], [-5.66, 0.66, 41.35], [-1.54, 3.89, 41.35], [-4.96, 3.9, 39.14], [-2.25, 0.65, 39.15], [-4.62, 1.42, 39.12], [-2.58, 4.61, 39.12], [-1.28, 1.2, 37.28], [-5.94, 4.44, 37.28], [-1.19, 3.54, 37.28], [-6.02, 0.32, 37.28], [-2.59, 4.61, 35.44], [-4.62, 1.41, 35.43], [-2.24, 0.66, 35.41], [-4.96, 3.89, 35.42], [-1.67, 3.84, 33.27], [-5.72, 0.74, 33.21], [-0.8, 1.47, 33.43], [-5.85, 4.69, 33.18], [-4.5, 1.29, 31.49], [-2.27, 4.32, 31.18], [-4.59, 3.57, 31.35], [-2.44, 0.48, 31.54], [-5.91, 4.35, 29.33], [-1.27, 2.2, 29.81], [-5.62, 0.48, 29.64], [-2.19, 5.87, 28.41]], "relaxed_positions_A": [[-6.84, 3.28, 6.85], [-9.12, 4.96, 6.8], [-6.85, 0.13, 6.52], [-9.12, 0.0, 9.01], [-6.84, 1.58, 9.04], [-9.12, 3.2, 9.02], [-6.84, 3.22, 11.31], [-9.12, 4.84, 11.31], [-6.84, 0.0, 11.31], [-4.56, 0.0, 13.59], [-6.84, 1.61, 13.59], [-9.12, 3.22, 13.59], [-6.84, 3.22, 15.87], [-4.56, 4.84, 15.87], [-6.84, 0.0, 15.87], [-9.12, 0.0, 18.15], [-6.84, 1.61, 18.15], [-4.56, 3.22, 18.15], [-6.84, 3.22, 20.43], [-9.12, 4.84, 20.43], [-6.84, 0.0, 20.43], [-9.12, 0.0, 22.71], [-6.84, 1.61, 22.71], [-9.12, 3.22, 22.71], [-6.79, 3.21, 25.0], [-9.12, 4.82, 25.06], [-6.84, 6.38, 25.0], [-9.25, 6.28, 27.55], [-6.79, 1.53, 27.16], [-9.07, 3.03, 27.23], [-2.28, 3.28, 6.85], [-4.56, 4.96, 6.8], [-2.29, 0.13, 6.52], [-4.56, 0.0, 9.01], [-2.28, 1.58, 9.04], [-4.56, 3.2, 9.02], [-2.28, 3.22, 11.31], [-4.56, 4.84, 11.31], [-2.28, 0.0, 11.31], [0.0, 0.0, 13.59], [-2.28, 1.61, 13.59], [-4.56, 3.22, 13.59], [-2.28, 3.22, 15.87], [0.0, 4.84, 15.87], [-2.28, 0.0, 15.87], [-4.56, 0.0, 18.15], [-2.28, 1.61, 18.15], [0.0, 3.22, 18.15], [-2.28, 3.22, 20.43], [-4.56, 4.84, 20.43], [-2.28, 0.0, 20.43], [-4.56, 0.0, 22.71], [-2.28, 1.61, 22.71], [-4.56, 3.22, 22.71], [-2.31, 3.27, 24.98], [-4.55, 4.85, 24.96], [-2.28, 0.01, 24.93], [-4.45, 6.27, 27.44], [-2.32, 1.67, 27.16], [-4.56, 3.19, 27.23], [-11.4, 3.28, 6.85], [-0.0, 4.96, 6.8], [-11.41, 0.13, 6.52], [-13.68, 0.0, 9.01], [-11.4, 1.58, 9.04], [-0.0, 3.2, 9.02], [-11.4, 3.22, 11.31], [0.0, 4.84, 11.31], [-11.4, 0.0, 11.31], [-9.12, 0.0, 13.59], [-11.4, 1.61, 13.59], [0.0, 3.22, 13.59], [-11.4, 3.22, 15.87], [-9.12, 4.84, 15.87], [-11.4, 0.0, 15.87], [0.0, 0.0, 18.15], [-11.4, 1.61, 18.15], [-9.12, 3.22, 18.15], [-11.4, 3.22, 20.43], [0.0, 4.84, 20.43], [-11.4, 0.0, 20.43], [0.0, 0.0, 22.71], [-11.4, 1.61, 22.71], [0.0, 3.22, 22.71], [-11.42, 3.26, 25.0], [-0.01, 4.86, 24.97], [-11.39, 6.42, 24.97], [-0.04, 6.29, 27.4], [-11.43, 1.65, 27.11], [-0.08, 3.13, 27.2], [-11.9, 3.84, 51.04], [-9.0, 0.62, 51.04], [-11.2, 1.55, 50.43], [-9.71, 4.79, 50.42], [-8.11, 1.12, 49.14], [-12.79, 4.35, 49.14], [-8.03, 3.45, 49.06], [-12.87, 0.23, 49.06], [-9.46, 4.58, 47.26], [-11.44, 1.35, 47.25], [-9.08, 0.59, 47.25], [-11.82, 3.81, 47.26], [-8.39, 3.83, 45.04], [-12.52, 0.59, 45.05], [-8.05, 1.35, 45.02], [-12.85, 4.54, 45.02], [-11.55, 1.13, 43.18], [-9.37, 4.38, 43.18], [-11.46, 3.48, 43.18], [-9.45, 0.26, 43.18], [-12.86, 4.55, 41.33], [-8.05, 1.35, 41.33], [-12.51, 0.6, 41.31], [-8.39, 3.83, 41.31], [-11.81, 3.83, 39.11], [-9.1, 0.59, 39.11], [-11.47, 1.35, 39.08], [-9.43, 4.54, 39.08], [-8.13, 1.13, 37.24], [-12.79, 4.38, 37.24], [-8.04, 3.48, 37.24], [-12.87, 0.26, 37.24], [-9.44, 4.55, 35.4], [-11.47, 1.35, 35.39], [-9.09, 0.6, 35.37], [-11.81, 3.83, 35.38], [-8.32, 4.28, 33.08], [-12.41, 0.21, 33.02], [-8.0, 1.84, 33.42], [-12.85, 4.15, 33.03], [-11.59, 1.06, 31.18], [-9.83, 4.81, 31.56], [-12.6, 2.95, 30.78], [-9.38, 0.88, 31.42], [-11.47, 3.92, 28.73], [-7.88, 1.8, 29.71], [-11.71, 6.39, 29.04], [-8.48, 4.62, 29.24], [-5.06, 3.84, 51.04], [-2.16, 0.62, 51.04], [-4.35, 1.55, 50.43], [-2.87, 4.79, 50.42], [-1.27, 1.12, 49.14], [-5.95, 4.35, 49.14], [-1.19, 3.45, 49.06], [-6.03, 0.23, 49.06], [-2.61, 4.58, 47.26], [-4.6, 1.35, 47.25], [-2.24, 0.59, 47.25], [-4.98, 3.81, 47.26], [-1.55, 3.83, 45.04], [-5.68, 0.59, 45.05], [-1.21, 1.35, 45.02], [-6.01, 4.54, 45.02], [-4.71, 1.13, 43.18], [-2.52, 4.38, 43.18], [-4.62, 3.48, 43.18], [-2.61, 0.26, 43.18], [-6.02, 4.55, 41.33], [-1.21, 1.35, 41.33], [-5.67, 0.6, 41.31], [-1.55, 3.83, 41.31], [-4.97, 3.83, 39.11], [-2.25, 0.59, 39.11], [-4.63, 1.35, 39.08], [-2.59, 4.54, 39.08], [-1.29, 1.13, 37.24], [-5.94, 4.38, 37.24], [-1.2, 3.48, 37.24], [-6.03, 0.26, 37.24], [-2.59, 4.55, 35.4], [-4.63, 1.35, 35.39], [-2.25, 0.6, 35.37], [-4.97, 3.83, 35.38], [-1.66, 3.83, 33.22], [-5.76, 0.74, 33.16], [-0.87, 1.45, 33.38], [-5.83, 4.71, 33.19], [-4.54, 1.29, 31.45], [-2.28, 4.28, 31.12], [-4.61, 3.56, 31.35], [-2.5, 0.44, 31.51], [-5.9, 4.31, 29.32], [-1.26, 2.14, 29.79], [-5.68, 0.46, 29.6], [-2.21, 5.89, 28.41]], "largest_force_eV_per_A": 0.027}, "notes_on_the_results": {"warnings": ["The joined cell has next to no gap in r²SCAN, so the offsets depend on how the states there are filled.", "The joined cell has rearranged, moving an atom of S in Ag₂GeS₃ by 2.4 Å, and another search could end elsewhere.", "The crystals have begun to react or mix, and the values include that. These atoms have lost at least half of their shortest bonds to their own crystal, and are bonded to the other: 1 S of Ag₂GeS₃ (from Ag to Sc)."]}, "run_times": ["structure search with the learned potential PET-MAD and D3 (186 atoms): 460 s on 16 vCPUs (AMD EPYC).", "r²SCAN+rVV10 potentials and edges of a bulk crystal in our DFT code, 2 runs (3 to 12 atoms): 4 to 7 s each on 16 vCPUs (AMD EPYC).", "HSE06 band edges of a bulk crystal in our DFT code, 2 runs (3 to 12 atoms): 10 to 14 s each on 16 vCPUs (AMD EPYC).", "r²SCAN+rVV10 relaxation of a slab in our DFT code, 3 runs (90 to 186 atoms): 114 to 1,442 s each on 16 vCPUs (AMD EPYC, Intel Xeon).", "r²SCAN+rVV10 single point of a slab in our DFT code, 3 runs (90 to 186 atoms): 61 to 359 s each on 16 vCPUs (AMD EPYC)."]}